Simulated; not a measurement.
{"series": "Paramagnetic pairs with La on a site of Hf in monoclinic HfO₂, at the charge +2", "what_changes": "its partner (a small v is a vacancy)", "about": "These values are gathered from the members' own records, and the series may have further members that aren't given here. A pair of members is compared in the methods that have both. The methods disagree on it if two put it in opposite orders, each by more than any stated margin, and it's otherwise too close to tell if one is within that margin. Signs are counted likewise. A percentage is null where the mean size is within the margin. Agreement between methods doesn't show that they're right.", "quantities": [{"quantity": "the principal hyperfine coupling of ¹⁷⁷Hf, for the shell and along the axis where it's largest in HSE06, in MHz", "methods_and_checks": ["These are calculated by DFT in VASP, in HSE06, a dielectric-dependent PBE0, r²SCAN and PBEsol, all at HSE06's static structure, with no spin–orbit coupling. Even in the hybrids, a small isotropic part can be off by tens of per cent or more for that reason, as each record's tests on radicals show. Each cell has one k-point. For the same spin density a coupling goes as 1/S. Against measured couplings, HSE06's median error in size was 7% for nuclei other than transition-metal guests' own, which passed our check, and 39% for those, which missed it: d³ and d⁵ ions were too small, and the d⁷ and d⁸ ions of Co, Ni and Cu too large."], "members": [{"member": "C_O, S = 1/2", "note": "on site 2 of O's 2 kinds (3 Hf at a mean 2.08 Å in the crystal)", "HSE06": 34.5, "DD-PBE0": 35.0, "r²SCAN": 34.6, "PBEsol": 38.3}, {"member": "Li_i, S = 1", "HSE06": -10.9, "DD-PBE0": -10.5, "r²SCAN": -9.58, "PBEsol": -7.6}, {"member": "Nb_Hf, S = 1", "HSE06": -13.6, "DD-PBE0": -13.0, "r²SCAN": -11.7, "PBEsol": -9.24}, {"member": "W_Hf, S = 1/2", "HSE06": -28.2, "DD-PBE0": -26.9, "r²SCAN": -24.4, "PBEsol": -19.0}, {"member": "Zr_Hf, S = 3/2", "note": "a small coupling of Zr is rough", "HSE06": -8.72, "DD-PBE0": -8.35, "r²SCAN": -7.36, "PBEsol": -5.87}, {"member": "v_O, S = 1/2", "note": "on site 2 of O's 2 kinds (3 Hf at a mean 2.08 Å in the crystal)", "HSE06": -24.7, "DD-PBE0": -24.0, "r²SCAN": -23.2, "PBEsol": -16.8}], "agreement": {"margin": 1.0, "all methods": {"on_each_member's_sign": {"agree": 6, "disagree": 0}, "on_each_pair's_order": {"agree": 15, "disagree": 0}}, "DD-PBE0 against HSE06": {"on_each_member's_sign": {"agree": 6, "disagree": 0}, "on_each_pair's_order": {"agree": 15, "disagree": 0}, "mean_difference": 0.645, "mean_absolute_difference_as_percent_of_the_mean_size": 3.2, "mean_absolute_difference_in_changes_between_members_as_percent_of_their_mean_size": 1.6}, "r²SCAN against HSE06": {"on_each_member's_sign": {"agree": 6, "disagree": 0}, "on_each_pair's_order": {"agree": 15, "disagree": 0}, "mean_difference": 1.66, "mean_absolute_difference_as_percent_of_the_mean_size": 8.3, "mean_absolute_difference_in_changes_between_members_as_percent_of_their_mean_size": 5.6}, "PBEsol against HSE06": {"on_each_member's_sign": {"agree": 6, "disagree": 0}, "on_each_pair's_order": {"agree": 15, "disagree": 0}, "mean_difference": 5.23, "mean_absolute_difference_as_percent_of_the_mean_size": 26.0, "mean_absolute_difference_in_changes_between_members_as_percent_of_their_mean_size": 12.7}}}, {"quantity": "the principal hyperfine coupling of ¹⁷O, for the shell and along the axis where it's largest in HSE06, in MHz", "methods_and_checks": ["These are calculated by DFT in VASP, in HSE06, a dielectric-dependent PBE0, r²SCAN and PBEsol, all at HSE06's static structure, with no spin–orbit coupling. Even in the hybrids, a small isotropic part can be off by tens of per cent or more for that reason, as each record's tests on radicals show. Each cell has one k-point. For the same spin density a coupling goes as 1/S. Against measured couplings, HSE06's median error in size was 7% for nuclei other than transition-metal guests' own, which passed our check, and 39% for those, which missed it: d³ and d⁵ ions were too small, and the d⁷ and d⁸ ions of Co, Ni and Cu too large."], "members": [{"member": "C_O, S = 1/2", "note": "on site 2 of O's 2 kinds (3 Hf at a mean 2.08 Å in the crystal)", "HSE06": -55.0, "DD-PBE0": -54.1, "r²SCAN": -62.8, "PBEsol": -45.7}, {"member": "Li_i, S = 1", "HSE06": -145.0, "DD-PBE0": -141.0, "r²SCAN": -146.0, "PBEsol": -85.0}, {"member": "Nb_Hf, S = 1", "HSE06": -143.0, "DD-PBE0": -139.0, "r²SCAN": -144.0, "PBEsol": -82.7}, {"member": "W_Hf, S = 1/2", "HSE06": -237.0, "DD-PBE0": -232.0, "r²SCAN": -249.0, "PBEsol": -187.0}, {"member": "Zr_Hf, S = 3/2", "note": "a small coupling of Zr is rough", "HSE06": -95.6, "DD-PBE0": -93.0, "r²SCAN": -95.6, "PBEsol": -55.4}, {"member": "v_O, S = 1/2", "note": "on site 2 of O's 2 kinds (3 Hf at a mean 2.08 Å in the crystal)", "HSE06": -270.0, "DD-PBE0": -262.0, "r²SCAN": -279.0, "PBEsol": -176.0}], "agreement": {"margin": 1.0, "all methods": {"on_each_member's_sign": {"agree": 6, "disagree": 0}, "on_each_pair's_order": {"agree": 14, "disagree": 1}}, "DD-PBE0 against HSE06": {"on_each_member's_sign": {"agree": 6, "disagree": 0}, "on_each_pair's_order": {"agree": 15, "disagree": 0}, "mean_difference": 4.08, "mean_absolute_difference_as_percent_of_the_mean_size": 2.6, "mean_absolute_difference_in_changes_between_members_as_percent_of_their_mean_size": 2.8}, "r²SCAN against HSE06": {"on_each_member's_sign": {"agree": 6, "disagree": 0}, "on_each_pair's_order": {"agree": 15, "disagree": 0}, "mean_difference": -5.13, "mean_absolute_difference_as_percent_of_the_mean_size": 3.3, "mean_absolute_difference_in_changes_between_members_as_percent_of_their_mean_size": 6.0}, "PBEsol against HSE06": {"on_each_member's_sign": {"agree": 6, "disagree": 0}, "on_each_pair's_order": {"agree": 14, "disagree": 1}, "mean_difference": 52.3, "mean_absolute_difference_as_percent_of_the_mean_size": 33.2, "mean_absolute_difference_in_changes_between_members_as_percent_of_their_mean_size": 32.9}}}]}